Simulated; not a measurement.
{"formula": "NaCu2TaS4", "space_group": "Ama2", "property": "orbital make-up of the electronic states", "method": {"name": "r²SCAN, with Löwdin's projections of the states", "program": "our DFT code", "known_error": "In our tests on 61 crystals, our DFT code and VASP agreed within 0.05 eV on a centre and 1 point on a share nine times in ten, but another choice of orbitals often changes a share by 10 to 60% of itself, and typically moves a centre by 0.1 eV, or by 0.3 for an early metal's d and 0.7 for a metal's p."}, "notes": ["Our DFT code projects the states on free atoms' orbitals, made orthogonal by Löwdin's method, and our own script averages over energy, so counts and shares are approximate.", "A shell's centre is the mean energy of the middle 80% of its filled states, over all its element's atoms, and its marks are the means around their 10% and 90% points. Its count includes its share of the bonds, so a formally empty shell has one too.", "Energies are from the valence-band top, and states are counted down to −12 eV, or −17 for Ta 5d and S 3p. A shell may have gaps between its marks, so its centre is a mean and needn't be a level. Weight in a distant band can pull a mark far out, and the centre too.", "The shares of the highest filled and the lowest empty state are means over any states that are degenerate with them. Those within 0.3 eV can differ, since a flatter band nearby can outweigh that state.", "The rest of the states lies in shells that aren't named, such as most elements' outer s, or in no orbital, as between the atoms. Most metals' empty p shells aren't projected on, so their neighbours' counts and shares take in part of that weight.", "These states are calculated without spin–orbit coupling, which would split Ta 5d.", "The remaining notes are on the crystal's structure and ground state.", "r²SCAN puts Cu's and Ag's filled d levels too high, so such a compound's gap is typically 0.6 to 1.1 eV too narrow, and can close."], "caution": "The crystal's structure or ground state is in some doubt; see the notes after the results.", "values": {"filled_shells": {"Cu 3d": {"electrons_per_atom": 9.7, "centre_eV": -2.04, "lower_mark_eV": -3.9, "upper_mark_eV": -0.7}, "Ta 5d": {"electrons_per_atom": 3.9, "centre_eV": null, "lower_mark_eV": null, "upper_mark_eV": -1.3}, "S 3p": {"electrons_per_atom": 4.7, "centre_eV": -3.15, "lower_mark_eV": -5.0, "upper_mark_eV": -0.7}}, "shares_within_0.3_eV_of_the_valence_band_top_percent": {"S 3p": 52, "Cu 3d": 43, "Ta 5d": 2, "the rest": 3}, "shares_within_0.3_eV_of_the_conduction_band_bottom_percent": {"Ta 5d": 48, "S 3p": 24, "Cu 3d": 7, "the rest": 21}, "shares_of_the_highest_filled_state_percent": {"S 3p": 54, "Cu 3d": 42, "Ta 5d": 4, "the rest": 1}, "shares_of_the_lowest_empty_state_percent": {"Ta 5d": 47, "S 3p": 23, "Cu 3d": 7, "the rest": 23}}, "structure": {"cell": {"a": 7.551, "b": 18.39, "c": 5.546}, "sites": [["Na", "4b", 0.25, 0.1716, 0], ["Cu", "4a", 0, 0, 0.0772], ["Cu", "4b", 0.25, 0.3965, 0.0637], ["Ta", "4b", 0.25, 0.3901, 0.5615], ["S", "4b", 0.25, 0.2936, 0.3075], ["S", "4b", 0.25, 0.4955, 0.3285], ["S", "8c", 0.0056, 0.3956, 0.8088]], "relaxed_in": "r²SCAN", "starting_structure": "a guess, made by putting other elements into a known structure and scaling its cell"}, "ground_state": {"method": "r²SCAN", "program": "our DFT code", "energy_above_hull_meV_per_atom": 28, "magnetic_order": "none"}, "notes_on_the_results": {"notes": ["Part of Ta 5d lies far down, among the s bands, which pull its lower mark down to −9.4 eV, and can pull its centre too, which comes out at −3.54 eV, so neither is given as a value.", "The remaining notes are on the crystal's structure and ground state.", "The crystal's relaxation moved far from the starting structure."]}, "run_times": {"this_property": ["Our DFT code, r²SCAN single point with density of states (16 atoms, 100 k-points, 968-point k-mesh for the density of states): 3.0 min on 16 vCPUs (Intel Xeon)."]}}